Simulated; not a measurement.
{"title": "Ordered monolayers of R–PO(OH)₂ (R = octyl) on bare Ag(111)", "method": "Plane-wave PAW DFT in VASP 6.6.1, at 0 K with no vibrations. rev-vdW-DF2 relaxed the structures, and r²SCAN+rVV10, optB88-vdW and BEEF-vdW are single points on those. The three vdW-DFs use VASP's recommended PAW datasets at 500 eV, and r²SCAN+rVV10 harder ones at 600 eV. The single points have real-space projectors, a dipole correction and on a metal a finer mesh of k-points than the relaxations. Smearing is Gaussian, of 0.15 eV on a metal and otherwise 0.03, and energies are extrapolated to none. At each density, rigid molecules with extended chains were packed from random starts, the learned potential PET-MAD-S with D3 relaxed and varied the best of those, and DFT relaxed the lowest few. The free molecule is the lowest of up to four conformers, with its chain extended.", "known_errors": "This kind of calculation missed our marks against measured monolayers, each of which was compared at its measured density, or else at the one with the lowest energy per molecule. For 33 layers the change of work function was off by 0.5 to 0.6 eV (69 to 87%, by the functional), mostly too negative, which is about as poor as guessing one value. Only 8 of those were measured from a clean face, and there rev-vdW-DF2 was off by 0.4 eV (56%). The tilts of 22 were off by 23° (109%), mostly too large. The thicknesses of 13 were off by 18%, and the densities of 18 by 19%, both mostly too small. The energies are unchecked. A second, harder search of 55 random layers found a packing over 0.1 eV lower for 3 of them, by up to 0.3 eV (16%). It moved their changes of work function, which depend strongly on the packing, by about 0.14 eV (12%) on average, and by up to 1.6 eV. Finer k-points moved 16 layers' energies by at most 0.02 eV (0.3% on average). The layer is a perfect crystal with at most three molecules in its cell, on a flat face. So small a cell can space the heads unevenly, which overstates a layer's crowding. A real layer has disordered chains, domains and pinholes, and may rebuild the face, as thiolates do on Cu, Ag and Au by binding adatoms. The search started from the stated form of the head, with acidic protons free to move, so another form may be lower. No barrier to forming the layer, or to its falling apart, was calculated. The energies leave out the entropy that a gas loses on binding, and any solvent, so they don't by themselves say which density forms. ", "face": {"name": "bare Ag(111)", "made": "The slab was cut from the bulk crystal, with 4 atomic layers. The lowest 2 are held at the bulk's places. It keeps the lattice constants of r²SCAN+rVV10, and was relaxed again in each layer's own cell."}, "molecule": {"formula": "C₈H₁₉O₃P", "smiles": "OP(=O)(O)CCCCCCCC", "R": "octyl"}, "equation": "R–PO(OH)₂ → RPO₃* + H₂", "notation": "* marks what is on the face, and a negative energy is downhill from the clean face and the gas. A tilt is from the face's normal, and the thickness runs from the clean face's highest atom to each molecule's highest, both other than H, and is averaged over the cell's molecules. The change of work function is that of the vacuum level over the face, against that under the slab.", "layers": [{"molecules_per_nm²": 4.63, "area_per_molecule_Å²": 21.6, "molecules_in_the_cell": 1, "k_points": "10×10", "energy_of_the_equation_per_molecule_eV": {"rev-vdW-DF2": -0.15, "r²SCAN+rVV10": -0.55, "optB88-vdW": -0.63, "BEEF-vdW": 0.36}, "energy_per_area_in_rev-vdW-DF2_eV_per_nm²": -0.7, "change_of_work_function_eV": {"rev-vdW-DF2": 0.45, "r²SCAN+rVV10": 0.7, "optB88-vdW": 0.48, "BEEF-vdW": 0.77}, "work_function_of_the_clean_slab_eV": {"rev-vdW-DF2": 4.77, "r²SCAN+rVV10": 4.53, "optB88-vdW": 4.8, "BEEF-vdW": 4.65}, "tilt_of_each_tail_degrees": [39], "thickness_Å": 10.8, "gauche_bonds_within_the_cell's_tails": 0, "each_molecule's_bonds_to_the_face_Å": ["O–Ag 2.30, O–Ag 2.32, O–Ag 2.33, O–Ag 2.39, O–Ag 2.40, O–Ag 2.46, O–Ag 2.57"], "packings_relaxed_with_the_potential": 63, "DFT's_other_packings_above_it_eV_per_molecule": [0.0, 0.02]}, {"molecules_per_nm²": 3.97, "area_per_molecule_Å²": 25.2, "molecules_in_the_cell": 2, "k_points": "4×9", "energy_of_the_equation_per_molecule_eV": {"rev-vdW-DF2": -0.27, "r²SCAN+rVV10": -0.62, "optB88-vdW": -0.7, "BEEF-vdW": 0.14}, "energy_per_area_in_rev-vdW-DF2_eV_per_nm²": -1.1, "change_of_work_function_eV": {"rev-vdW-DF2": 0.48, "r²SCAN+rVV10": 0.71, "optB88-vdW": 0.54, "BEEF-vdW": 0.79}, "work_function_of_the_clean_slab_eV": {"rev-vdW-DF2": 4.8, "r²SCAN+rVV10": 4.55, "optB88-vdW": 4.81, "BEEF-vdW": 4.67}, "tilt_of_each_tail_degrees": [47, 44], "thickness_Å": 10.0, "gauche_bonds_within_the_cell's_tails": 0, "each_molecule's_bonds_to_the_face_Å": ["O–Ag 2.24, O–Ag 2.26, O–Ag 2.30, O–Ag 2.35, O–Ag 2.37", "O–Ag 2.21, O–Ag 2.25, O–Ag 2.28, O–Ag 2.39"], "packings_relaxed_with_the_potential": 80, "DFT's_other_packings_above_it_eV_per_molecule": [0.0, 0.0]}, {"molecules_per_nm²": 3.47, "area_per_molecule_Å²": 28.8, "molecules_in_the_cell": 1, "k_points": "8×8", "energy_of_the_equation_per_molecule_eV": {"rev-vdW-DF2": -0.46, "r²SCAN+rVV10": -0.79, "optB88-vdW": -0.92, "BEEF-vdW": -0.26}, "energy_per_area_in_rev-vdW-DF2_eV_per_nm²": -1.6, "change_of_work_function_eV": {"rev-vdW-DF2": 0.16, "r²SCAN+rVV10": 0.32, "optB88-vdW": 0.21, "BEEF-vdW": 0.45}, "work_function_of_the_clean_slab_eV": {"rev-vdW-DF2": 4.76, "r²SCAN+rVV10": 4.51, "optB88-vdW": 4.77, "BEEF-vdW": 4.63}, "tilt_of_each_tail_degrees": [51], "thickness_Å": 9.7, "gauche_bonds_within_the_cell's_tails": 0, "each_molecule's_bonds_to_the_face_Å": ["O–Ag 2.23, O–Ag 2.27, O–Ag 2.36, O–Ag 2.39, O–Ag 2.40"], "packings_relaxed_with_the_potential": 80, "DFT's_other_packings_above_it_eV_per_molecule": [0.0, 0.05]}], "between_the_densities": {"molecules_per_nm²_with_the_lowest_energy_per_molecule": {"rev-vdW-DF2": 3.47, "r²SCAN+rVV10": 3.47, "optB88-vdW": 3.47, "BEEF-vdW": 3.47}, "one_density_is_within_0.05_eV_of_the_lowest_in_every_method": true, "energy_of_each_added_molecule_eV": {"from 3.47 to 3.97 per nm²": {"rev-vdW-DF2": 1.0, "r²SCAN+rVV10": 0.6, "optB88-vdW": 0.8, "BEEF-vdW": 3.0}, "from 3.97 to 4.63 per nm²": {"rev-vdW-DF2": 0.6, "r²SCAN+rVV10": -0.1, "optB88-vdW": -0.2, "BEEF-vdW": 1.7}}, "note": "An added molecule's energy is a small difference between two layers, which magnifies their errors several times."}, "structure_of_one_layer": {"molecules_per_nm²": 3.47, "cell_Å": [[2.883, 4.993, 0.0], [-2.883, 4.993, 0.0], [0.0, 0.0, 42.0]], "atoms_Å": ["Ag -1.44 4.16 1.00 held", "Ag 0.00 3.33 3.35 held", "Ag 1.42 2.48 5.72", "Ag -0.04 6.67 7.94", "Ag 0.00 1.66 1.00 held", "Ag -1.44 5.82 3.35 held", "Ag -0.00 4.98 5.67", "Ag 1.46 4.12 7.98", "Ag 0.00 6.66 1.00 held", "Ag 1.44 5.82 3.35 held", "Ag 2.88 5.02 5.75", "Ag -1.47 4.13 8.02", "Ag 1.44 4.16 1.00 held", "Ag 0.00 8.32 3.35 held", "Ag 1.47 7.49 5.74", "Ag 0.05 1.64 8.72", "O 1.48 9.94 10.13", "P 2.98 9.84 10.52", "O 3.60 8.46 10.13", "O 3.80 11.00 9.84", "C 3.20 10.12 12.29", "C 2.78 11.54 12.71", "C 3.49 11.99 13.99", "C 3.13 13.42 14.41", "C 3.93 13.91 15.62", "C 3.55 15.32 16.07", "C 4.36 15.81 17.27", "C 3.97 17.22 17.71", "H 4.27 9.96 12.47", "H 2.65 9.34 12.85", "H 3.03 12.25 11.90", "H 1.68 11.59 12.83", "H 3.28 11.29 14.81", "H 4.59 11.94 13.82", "H 2.04 13.47 14.64", "H 3.29 14.10 13.56", "H 3.79 13.20 16.46", "H 5.01 13.88 15.37", "H 3.69 16.02 15.23", "H 2.47 15.35 16.32", "H 5.44 15.77 17.03", "H 4.22 15.10 18.11", "H 4.58 17.56 18.56", "H 4.11 17.94 16.89", "H 2.91 17.27 18.01"]}, "run_times": ["rev-vdW-DF2 relaxation of a molecule in VASP, with the learned potential PET-MAD-S choosing the steps, 4 runs (31 atoms): 406 to 775 s each on 32 vCPUs (AMD EPYC).", "single points of a molecule in VASP, in rev-vdW-DF2, optB88-vdW, BEEF-vdW (31 atoms): 419 s on 32 vCPUs (AMD EPYC).", "single points of a molecule in VASP, in r²SCAN+rVV10 (31 atoms): 472 s on 32 vCPUs (AMD EPYC).", "rev-vdW-DF2 relaxation of a molecule in VASP, with the learned potential PET-MAD-S choosing the steps (2 atoms): 160 s on 8 vCPUs (AMD EPYC).", "single points of a molecule in VASP, in rev-vdW-DF2, optB88-vdW, BEEF-vdW (2 atoms): 206 s on 8 vCPUs (AMD EPYC).", "single points of a molecule in VASP, in r²SCAN+rVV10 (2 atoms): 183 s on 8 vCPUs (AMD EPYC).", "search over packings with the learned potential PET-MAD-S and D3, 2 runs (41 to 45 atoms): 191 to 270 s each on 16 vCPUs (AMD EPYC, Intel Xeon).", "rev-vdW-DF2 relaxation in VASP, with the learned potential PET-MAD-S choosing the steps, 12 runs (12 to 45 atoms): 404 to 1,707 s each on 16 vCPUs (AMD EPYC, Intel Xeon).", "single points in VASP, in rev-vdW-DF2, optB88-vdW, BEEF-vdW, 5 runs (12 to 45 atoms): 1,177 to 2,211 s each on 16 vCPUs (AMD EPYC).", "single points in VASP, in r²SCAN+rVV10, 6 runs (12 to 86 atoms): 1,378 to 6,408 s each on 32 vCPUs (AMD EPYC, Intel Xeon).", "single points in VASP, in rev-vdW-DF2, with spin, 2 runs (41 to 45 atoms): 643 to 687 s each on 16 vCPUs (AMD EPYC).", "search over packings with the learned potential PET-MAD-S and D3 (86 atoms): 561 s on 32 vCPUs (AMD EPYC).", "rev-vdW-DF2 relaxation in VASP, with the learned potential PET-MAD-S choosing the steps, 3 runs (86 atoms): 1,468 to 4,417 s each on 32 vCPUs (AMD EPYC).", "single points in VASP, in rev-vdW-DF2, optB88-vdW, BEEF-vdW (86 atoms): 1,944 s on 32 vCPUs (AMD EPYC).", "single points in VASP, in rev-vdW-DF2, with spin (86 atoms): 918 s on 32 vCPUs (AMD EPYC)."]}